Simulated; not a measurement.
{"series": "Ideal strengths of LiNbO3-type LiNbO3", "what_changes": "the load", "about": "These values are gathered from the members' own records, and the series may have further members that aren't given here. A pair of members is compared in the methods that have both. The methods disagree on it if two put it in opposite orders, each by more than any stated margin, and it's otherwise too close to tell if one is within that margin. Signs are counted likewise. A percentage is null where the mean size is within the margin. Agreement between methods doesn't show that they're right.", "quantities": [{"quantity": "the peak stress, in GPa", "methods_and_checks": [{"for": ["tension along [0 0 0 1]", "tension along [1 0 -1 -1]", "tension along [1 0 -1 0]", "tension along [1 0 -1 1]", "tension along [2 -1 -1 0]", "tension along [2 -1 -1 3]"], "about": "The ideal strength is the first peak of the true stress against the engineering strain, along a path that keeps the cell's periodicity and the symmetry that the load leaves. It is an upper bound for a crystal with no defects, and real ones usually fail far below it. Each functional followed its own path in VASP 6.6.1 (a patched build), but any value of HSE06's is an estimate from a single point. On the cases calculated so far, the main method missed its check against published measurements, most of them taken from abstracts or at second hand: the limit in tension should be at least the strength of the best whiskers, nanowires and sheets, and was 2.4 times that at the median of 31 axes. But it was over 10% below in 5, mostly fcc metals along [1 1 0], whose measurements are themselves doubtful. Over all, the order was right in 84% of the pairs whose measurements differ by over 30%."}, {"for": ["compression along [0 0 0 1]", "compression along [1 0 -1 0]", "compression along [2 -1 -1 0]", "uniaxial strain normal to (0 0 0 1)", "uniaxial strain normal to (1 0 -1 0)", "uniaxial strain normal to (1 1 -2 0)", "biaxial tension in (0 0 0 1)", "biaxial tension in (1 0 -1 0)", "biaxial tension in (1 1 -2 0)", "hydrostatic tension"], "about": "The ideal strength is the first peak of the true stress against the engineering strain, along a path that keeps the cell's periodicity and the symmetry that the load leaves. It is an upper bound for a crystal with no defects, and real ones usually fail far below it. Each functional followed its own path in VASP 6.6.1 (a patched build), but any value of HSE06's is an estimate from a single point. Values of this sort haven't been checked against measurements."}, {"for": ["shear on (0 0 0 1) along [-1 1 0 0]", "shear on (0 0 0 1) along [1 -1 0 0]", "shear on (0 0 0 1) along [2 -1 -1 0]", "shear on (0 1 -1 2) along [0 -1 1 1]", "shear on (0 1 -1 2) along [0 1 -1 -1]", "shear on (1 1 -2 0) along [1 -1 0 0]"], "about": "The ideal strength is the first peak of the true stress against the engineering strain, along a path that keeps the cell's periodicity and the symmetry that the load leaves. It is an upper bound for a crystal with no defects, and real ones usually fail far below it. Each functional followed its own path in VASP 6.6.1 (a patched build), but any value of HSE06's is an estimate from a single point. On the cases calculated so far, the main method missed its check against published measurements, most of them taken from abstracts or at second hand: a crystal's lowest limit in shear differed from the stress at an indenter's first pop-in by 38% (1.9 GPa) at the median of 22 crystals, and was the higher in 12, and the order was right in 83% of the pairs whose measurements differ by over 30%."}], "members": [{"member": "tension along [0 0 0 1]", "note": "In r²SCAN the path becomes unstable at about 11.6% strain and 20.2 GPa, which is 78% of its highest stress, by a long elastic wave that runs along about (0.5, 0.9, 0) in x, y and z and moves the atoms along (-0.3, 0.2, 1). Beyond that the crystal would leave this path. It may fail there, or turn into a less symmetric form that carries more, which wasn't followed.", "r2SCAN": 26.0, "PBEsol": 25.8, "RPBE": 17.1, "HSE06": 25.0}, {"member": "tension along [1 0 -1 -1]", "r2SCAN": 7.79, "PBEsol": 7.59, "RPBE": 3.0, "HSE06": 6.61}, {"member": "tension along [1 0 -1 0]", "note": "The functionals peak at very different strains, so they may not fail in the same way.", "r2SCAN": 9.91, "PBEsol": 9.83, "RPBE": 4.1, "HSE06": 8.27}, {"member": "tension along [1 0 -1 1]", "note": "In r²SCAN the path becomes unstable at about 9.0% strain and 10.4 GPa, which is 89% of its highest stress, by a long elastic wave that runs along about (0, -0.6, 0.8) in x, y and z and moves the atoms along (0, -0.2, 1). Beyond that the crystal would leave this path. It may fail there, or turn into a less symmetric form that carries more, which wasn't followed. In r²SCAN the structure changes abruptly, or the stress dips, just past 9.4% strain and 10.5 GPa, so its highest stress may be another form's. In PBEsol the structure changes abruptly, or the stress dips, just past 8.8% strain and 9.87 GPa, so its highest stress may be another form's. In RPBE the structure changes abruptly, or the stress dips, just past 6.2% strain and 4.81 GPa, so its highest stress may be another form's.", "r2SCAN": 11.7, "PBEsol": 11.6, "RPBE": 5.9, "HSE06": 10.7}, {"member": "tension along [2 -1 -1 0]", "r2SCAN": 10.4, "PBEsol": 9.97, "RPBE": 4.96, "HSE06": 8.98}, {"member": "tension along [2 -1 -1 3]", "r2SCAN": 10.1, "PBEsol": 9.8, "RPBE": 4.14, "HSE06": 8.73}, {"member": "compression along [0 0 0 1]", "note": "In r²SCAN the path becomes unstable at about 15.9% strain and 33.9 GPa, which is 59% of its highest stress, by a long elastic wave that runs along about (0, 0, 1) in x, y and z and moves the atoms along (0.4, -0.9, 0). Beyond that the crystal would leave this path. It may fail there, or turn into a less symmetric form that carries more, which wasn't followed. In r²SCAN there is no peak. The stress hadn't clearly fallen at a strain of 30.0%, where the path was ended. Its highest was 57.3 GPa. In PBEsol there is no peak. The stress hadn't clearly fallen at a strain of 30.0%, where the path was ended. Its highest was 54.4 GPa. In RPBE there is no peak. The stress hadn't clearly fallen at a strain of 30.0%, where the path was ended. Its highest was 58.2 GPa."}, {"member": "compression along [1 0 -1 0]", "note": "In r²SCAN the path becomes unstable at about 16.6% strain and 40.6 GPa, which is 79% of its highest stress, by a long elastic wave that runs along about (0, 0.1, 1) in x, y and z and moves the atoms along (1, 0, 0). Beyond that the crystal would leave this path. It may fail there, or turn into a less symmetric form that carries more, which wasn't followed.", "r2SCAN": 51.5, "PBEsol": 47.4, "RPBE": 37.0, "HSE06": 54.0}, {"member": "compression along [2 -1 -1 0]", "r2SCAN": 21.2, "PBEsol": 19.9, "RPBE": 13.0, "HSE06": 21.5}, {"member": "shear on (0 0 0 1) along [-1 1 0 0]", "note": "In RPBE the structure changes abruptly, or the stress dips, just past 12.2% strain and 4.68 GPa, so its highest stress may be another form's.", "r2SCAN": 10.9, "PBEsol": 10.3, "RPBE": 5.07, "HSE06": 9.49}, {"member": "shear on (0 0 0 1) along [1 -1 0 0]", "r2SCAN": 6.3, "PBEsol": 6.08, "RPBE": 2.3, "HSE06": 5.09}, {"member": "shear on (0 0 0 1) along [2 -1 -1 0]", "r2SCAN": 7.16, "PBEsol": 6.94, "RPBE": 2.68, "HSE06": 6.1}, {"member": "shear on (0 1 -1 2) along [0 -1 1 1]", "r2SCAN": 10.6, "PBEsol": 10.2, "RPBE": 5.34, "HSE06": 9.54}, {"member": "shear on (0 1 -1 2) along [0 1 -1 -1]", "note": "The functionals peak at very different strains, so they may not fail in the same way.", "r2SCAN": 10.1, "PBEsol": 9.41, "RPBE": 4.64, "HSE06": 9.49}, {"member": "shear on (1 1 -2 0) along [1 -1 0 0]", "r2SCAN": 9.11, "PBEsol": 9.0, "RPBE": 4.57, "HSE06": 8.22}, {"member": "uniaxial strain normal to (0 0 0 1)", "note": "In r²SCAN the path becomes unstable at about 9.8% strain and 18.4 GPa, which is 75% of its highest stress, by a long elastic wave that runs along about (1, 0, 0) in x, y and z and moves the atoms along (0, 0.3, -1). Beyond that the crystal would leave this path. It may fail there, or turn into a less symmetric form that carries more, which wasn't followed.", "r2SCAN": 24.5, "PBEsol": 24.4, "RPBE": 16.7, "HSE06": 23.4}, {"member": "uniaxial strain normal to (1 0 -1 0)", "note": "The functionals peak at very different strains, so they may not fail in the same way.", "r2SCAN": 10.0, "PBEsol": 9.61, "RPBE": 4.28, "HSE06": 8.77}, {"member": "uniaxial strain normal to (1 1 -2 0)", "r2SCAN": 10.2, "PBEsol": 9.67, "RPBE": 5.38, "HSE06": 9.01}, {"member": "biaxial tension in (0 0 0 1)", "note": "In r²SCAN the path becomes unstable at about 5.5% strain and 9.3 GPa, which is 78% of its highest stress, by a long elastic wave that runs along about (0, -0.5, 0.9) in x, y and z and moves the atoms along (1, 0, 0). Beyond that the crystal would leave this path. It may fail there, or turn into a less symmetric form that carries more, which wasn't followed.", "r2SCAN": 11.9, "PBEsol": 10.7, "RPBE": 7.14, "HSE06": 8.9}, {"member": "biaxial tension in (1 0 -1 0)", "r2SCAN": 10.2, "PBEsol": 10.0, "RPBE": 5.14, "HSE06": 9.16}, {"member": "biaxial tension in (1 1 -2 0)", "note": "In r²SCAN the path becomes unstable at about 6.1% strain and 10.9 GPa, which is 81% of its highest stress, by a long elastic wave that runs along about (-1, -0.1, 0) in x, y and z and moves the atoms along (0.3, 1, 0). Beyond that the crystal would leave this path. It may fail there, or turn into a less symmetric form that carries more, which wasn't followed. In RPBE the structure changes abruptly, or the stress dips, just past 10.0% strain and 8.5 GPa, so its highest stress may be another form's.", "r2SCAN": 13.5, "PBEsol": 13.2, "RPBE": 8.51, "HSE06": 13.0}, {"member": "hydrostatic tension", "note": "In r²SCAN the path becomes unstable at about 3.9% strain and 8.65 GPa, which is 92% of its highest stress, by a long elastic wave that runs along about (0.5, 0.9, 0) in x, y and z and moves the atoms along (-0.2, 0.1, 1). Beyond that the crystal would leave this path. It may fail there, or turn into a less symmetric form that carries more, which wasn't followed.", "r2SCAN": 9.43, "PBEsol": 8.68, "RPBE": 5.62, "HSE06": 7.71}], "agreement": {"margin": 0.2, "all methods": {"on_each_member's_sign": {"agree": 21, "disagree": 0}, "on_each_pair's_order": {"agree": 158, "disagree": 28, "too_close_to_tell": 24}}, "PBEsol against r2SCAN": {"on_each_member's_sign": {"agree": 21, "disagree": 0}, "on_each_pair's_order": {"agree": 186, "disagree": 1, "too_close_to_tell": 23}, "mean_difference": -0.591, "mean_absolute_difference_as_percent_of_the_mean_size": 4.2, "mean_absolute_difference_in_changes_between_members_as_percent_of_their_mean_size": 8.1}, "RPBE against r2SCAN": {"on_each_member's_sign": {"agree": 21, "disagree": 0}, "on_each_pair's_order": {"agree": 174, "disagree": 14, "too_close_to_tell": 22}, "mean_difference": -6.0, "mean_absolute_difference_as_percent_of_the_mean_size": 43.1, "mean_absolute_difference_in_changes_between_members_as_percent_of_their_mean_size": 25.3}, "HSE06 against r2SCAN": {"on_each_member's_sign": {"agree": 21, "disagree": 0}, "on_each_pair's_order": {"agree": 179, "disagree": 6, "too_close_to_tell": 25}, "mean_difference": -0.992, "mean_absolute_difference_as_percent_of_the_mean_size": 9.0, "mean_absolute_difference_in_changes_between_members_as_percent_of_their_mean_size": 10.7}}}, {"quantity": "the strain at the peak, in per cent", "methods_and_checks": [{"for": ["tension along [0 0 0 1]", "tension along [1 0 -1 -1]", "tension along [1 0 -1 0]", "tension along [1 0 -1 1]", "tension along [2 -1 -1 0]", "tension along [2 -1 -1 3]"], "about": "The ideal strength is the first peak of the true stress against the engineering strain, along a path that keeps the cell's periodicity and the symmetry that the load leaves. It is an upper bound for a crystal with no defects, and real ones usually fail far below it. Each functional followed its own path in VASP 6.6.1 (a patched build), but any value of HSE06's is an estimate from a single point. On the cases calculated so far, the main method missed its check against published measurements, most of them taken from abstracts or at second hand: the limit in tension should be at least the strength of the best whiskers, nanowires and sheets, and was 2.4 times that at the median of 31 axes. But it was over 10% below in 5, mostly fcc metals along [1 1 0], whose measurements are themselves doubtful. Over all, the order was right in 84% of the pairs whose measurements differ by over 30%."}, {"for": ["compression along [0 0 0 1]", "compression along [1 0 -1 0]", "compression along [2 -1 -1 0]", "uniaxial strain normal to (0 0 0 1)", "uniaxial strain normal to (1 0 -1 0)", "uniaxial strain normal to (1 1 -2 0)", "biaxial tension in (0 0 0 1)", "biaxial tension in (1 0 -1 0)", "biaxial tension in (1 1 -2 0)", "hydrostatic tension"], "about": "The ideal strength is the first peak of the true stress against the engineering strain, along a path that keeps the cell's periodicity and the symmetry that the load leaves. It is an upper bound for a crystal with no defects, and real ones usually fail far below it. Each functional followed its own path in VASP 6.6.1 (a patched build), but any value of HSE06's is an estimate from a single point. Values of this sort haven't been checked against measurements."}, {"for": ["shear on (0 0 0 1) along [-1 1 0 0]", "shear on (0 0 0 1) along [1 -1 0 0]", "shear on (0 0 0 1) along [2 -1 -1 0]", "shear on (0 1 -1 2) along [0 -1 1 1]", "shear on (0 1 -1 2) along [0 1 -1 -1]", "shear on (1 1 -2 0) along [1 -1 0 0]"], "about": "The ideal strength is the first peak of the true stress against the engineering strain, along a path that keeps the cell's periodicity and the symmetry that the load leaves. It is an upper bound for a crystal with no defects, and real ones usually fail far below it. Each functional followed its own path in VASP 6.6.1 (a patched build), but any value of HSE06's is an estimate from a single point. On the cases calculated so far, the main method missed its check against published measurements, most of them taken from abstracts or at second hand: a crystal's lowest limit in shear differed from the stress at an indenter's first pop-in by 38% (1.9 GPa) at the median of 22 crystals, and was the higher in 12, and the order was right in 83% of the pairs whose measurements differ by over 30%."}], "members": [{"member": "tension along [0 0 0 1]", "note": "In r²SCAN the path becomes unstable at about 11.6% strain and 20.2 GPa, which is 78% of its highest stress, by a long elastic wave that runs along about (0.5, 0.9, 0) in x, y and z and moves the atoms along (-0.3, 0.2, 1). Beyond that the crystal would leave this path. It may fail there, or turn into a less symmetric form that carries more, which wasn't followed.", "r2SCAN": 20.0, "PBEsol": 20.0, "RPBE": 17.5}, {"member": "tension along [1 0 -1 -1]", "r2SCAN": 8.8, "PBEsol": 8.8, "RPBE": 6.2}, {"member": "tension along [1 0 -1 0]", "note": "The functionals peak at very different strains, so they may not fail in the same way.", "r2SCAN": 8.8, "PBEsol": 8.8, "RPBE": 5.3}, {"member": "tension along [1 0 -1 1]", "note": "In r²SCAN the path becomes unstable at about 9.0% strain and 10.4 GPa, which is 89% of its highest stress, by a long elastic wave that runs along about (0, -0.6, 0.8) in x, y and z and moves the atoms along (0, -0.2, 1). Beyond that the crystal would leave this path. It may fail there, or turn into a less symmetric form that carries more, which wasn't followed. In r²SCAN the structure changes abruptly, or the stress dips, just past 9.4% strain and 10.5 GPa, so its highest stress may be another form's. In PBEsol the structure changes abruptly, or the stress dips, just past 8.8% strain and 9.87 GPa, so its highest stress may be another form's. In RPBE the structure changes abruptly, or the stress dips, just past 6.2% strain and 4.81 GPa, so its highest stress may be another form's.", "r2SCAN": 20.0, "PBEsol": 18.8, "RPBE": 16.4}, {"member": "tension along [2 -1 -1 0]", "r2SCAN": 8.1, "PBEsol": 8.0, "RPBE": 6.2}, {"member": "tension along [2 -1 -1 3]", "r2SCAN": 8.8, "PBEsol": 8.7, "RPBE": 5.5}, {"member": "compression along [0 0 0 1]", "note": "In r²SCAN the path becomes unstable at about 15.9% strain and 33.9 GPa, which is 59% of its highest stress, by a long elastic wave that runs along about (0, 0, 1) in x, y and z and moves the atoms along (0.4, -0.9, 0). Beyond that the crystal would leave this path. It may fail there, or turn into a less symmetric form that carries more, which wasn't followed. In r²SCAN there is no peak. The stress hadn't clearly fallen at a strain of 30.0%, where the path was ended. Its highest was 57.3 GPa. In PBEsol there is no peak. The stress hadn't clearly fallen at a strain of 30.0%, where the path was ended. Its highest was 54.4 GPa. In RPBE there is no peak. The stress hadn't clearly fallen at a strain of 30.0%, where the path was ended. Its highest was 58.2 GPa."}, {"member": "compression along [1 0 -1 0]", "note": "In r²SCAN the path becomes unstable at about 16.6% strain and 40.6 GPa, which is 79% of its highest stress, by a long elastic wave that runs along about (0, 0.1, 1) in x, y and z and moves the atoms along (1, 0, 0). Beyond that the crystal would leave this path. It may fail there, or turn into a less symmetric form that carries more, which wasn't followed.", "r2SCAN": 22.0, "PBEsol": 21.0, "RPBE": 17.5}, {"member": "compression along [2 -1 -1 0]", "r2SCAN": 14.0, "PBEsol": 14.0, "RPBE": 10.4}, {"member": "shear on (0 0 0 1) along [-1 1 0 0]", "note": "In RPBE the structure changes abruptly, or the stress dips, just past 12.2% strain and 4.68 GPa, so its highest stress may be another form's.", "r2SCAN": 18.9, "PBEsol": 17.5, "RPBE": 21.0}, {"member": "shear on (0 0 0 1) along [1 -1 0 0]", "r2SCAN": 15.8, "PBEsol": 14.0, "RPBE": 10.5}, {"member": "shear on (0 0 0 1) along [2 -1 -1 0]", "r2SCAN": 14.8, "PBEsol": 14.0, "RPBE": 10.5}, {"member": "shear on (0 1 -1 2) along [0 -1 1 1]", "r2SCAN": 16.6, "PBEsol": 15.8, "RPBE": 10.5}, {"member": "shear on (0 1 -1 2) along [0 1 -1 -1]", "note": "The functionals peak at very different strains, so they may not fail in the same way.", "r2SCAN": 15.8, "PBEsol": 15.8, "RPBE": 8.4}, {"member": "shear on (1 1 -2 0) along [1 -1 0 0]", "r2SCAN": 17.5, "PBEsol": 17.5, "RPBE": 14.4}, {"member": "uniaxial strain normal to (0 0 0 1)", "note": "In r²SCAN the path becomes unstable at about 9.8% strain and 18.4 GPa, which is 75% of its highest stress, by a long elastic wave that runs along about (1, 0, 0) in x, y and z and moves the atoms along (0, 0.3, -1). Beyond that the crystal would leave this path. It may fail there, or turn into a less symmetric form that carries more, which wasn't followed.", "r2SCAN": 16.5, "PBEsol": 16.5, "RPBE": 13.5}, {"member": "uniaxial strain normal to (1 0 -1 0)", "note": "The functionals peak at very different strains, so they may not fail in the same way.", "r2SCAN": 7.5, "PBEsol": 8.1, "RPBE": 4.5}, {"member": "uniaxial strain normal to (1 1 -2 0)", "r2SCAN": 7.5, "PBEsol": 7.5, "RPBE": 5.2}, {"member": "biaxial tension in (0 0 0 1)", "note": "In r²SCAN the path becomes unstable at about 5.5% strain and 9.3 GPa, which is 78% of its highest stress, by a long elastic wave that runs along about (0, -0.5, 0.9) in x, y and z and moves the atoms along (1, 0, 0). Beyond that the crystal would leave this path. It may fail there, or turn into a less symmetric form that carries more, which wasn't followed.", "r2SCAN": 10.0, "PBEsol": 9.0, "RPBE": 8.0}, {"member": "biaxial tension in (1 0 -1 0)", "r2SCAN": 6.4, "PBEsol": 7.2, "RPBE": 4.6}, {"member": "biaxial tension in (1 1 -2 0)", "note": "In r²SCAN the path becomes unstable at about 6.1% strain and 10.9 GPa, which is 81% of its highest stress, by a long elastic wave that runs along about (-1, -0.1, 0) in x, y and z and moves the atoms along (0.3, 1, 0). Beyond that the crystal would leave this path. It may fail there, or turn into a less symmetric form that carries more, which wasn't followed. In RPBE the structure changes abruptly, or the stress dips, just past 10.0% strain and 8.5 GPa, so its highest stress may be another form's.", "r2SCAN": 13.3, "PBEsol": 14.0, "RPBE": 11.4}, {"member": "hydrostatic tension", "note": "In r²SCAN the path becomes unstable at about 3.9% strain and 8.65 GPa, which is 92% of its highest stress, by a long elastic wave that runs along about (0.5, 0.9, 0) in x, y and z and moves the atoms along (-0.2, 0.1, 1). Beyond that the crystal would leave this path. It may fail there, or turn into a less symmetric form that carries more, which wasn't followed.", "r2SCAN": 6.0, "PBEsol": 5.0, "RPBE": 4.7}], "agreement": {"margin": 2.0, "all methods": {"on_each_member's_sign": {"agree": 21, "disagree": 0}, "on_each_pair's_order": {"agree": 140, "disagree": 3, "too_close_to_tell": 67}}, "PBEsol against r2SCAN": {"on_each_member's_sign": {"agree": 21, "disagree": 0}, "on_each_pair's_order": {"agree": 146, "disagree": 0, "too_close_to_tell": 64}, "mean_difference": -0.338, "mean_absolute_difference_as_percent_of_the_mean_size": 4.1, "mean_absolute_difference_in_changes_between_members_as_percent_of_their_mean_size": 13.4}, "RPBE against r2SCAN": {"on_each_member's_sign": {"agree": 21, "disagree": 0}, "on_each_pair's_order": {"agree": 146, "disagree": 2, "too_close_to_tell": 62}, "mean_difference": -3.09, "mean_absolute_difference_as_percent_of_the_mean_size": 24.9, "mean_absolute_difference_in_changes_between_members_as_percent_of_their_mean_size": 34.8}}}]}